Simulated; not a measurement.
{"property": "segregation of a dopant, solute or vacancy to a planar fault", "host": "W", "host_structure": "bcc", "fault": "top of the slip by 1/2[1 1 -1] on (1 1 2)", "guest": "As on a site of W", "series": ["Guests on sites of W at the top of the slip by 1/2[1 1 -1] on (1 1 2) in bcc W"], "definition": "A segregation energy is that of the cell with the guest at a site, less that with it at the reference, 11.1 Å from the fault's middle. A negative one means that the fault binds the guest. The crystal has slipped by 0.43 of the vector, where its energy is highest, so a negative one lowers the barrier to slip.", "method": "r²SCAN, with plane waves and PAW, in a fixed periodic cell of 102 sites, in which the faults lie 22 Å apart and the guest 9.0 Å from its images. The learned potential PET-MAD, which knows no charge, relaxed 15 starts, with the guest or its neighbours pushed off each site. r²SCAN relaxed every atom, from each ideal site, keeping each start's symmetry, with each atomic plane's centre held sideways. The plane waves faded out smoothly about a cutoff of 390 eV, with Gaussian smearing of 0.2 eV, and energies are taken to zero width. It was relaxed on 4×4×1 k-points, and its energy is on 7×7×2. The DFT code's search for lower electronic states ran on each final structure, on the coarser mesh, and included magnetic ones. PBEsol and RPBE repeated the main sites as single points on r²SCAN's structures, at 330 and 330 eV. The structures were scaled by 0.995 for PBEsol and 1.009 for RPBE, which brings the pure host to that functional's own volume. There is no spin–orbit coupling, and no vibration or temperature. Neighbours are listed out to 3.35 Å, or to 1.22 times the nearest one's distance if that is more.", "known_errors": "These segregation energies haven't been checked against measurements. Wider or longer cells, or denser k-meshes, moved the energies of ten substitutional solutes in nonmagnetic elemental metals by 0.005 eV (5%) on average, and at most by 0.02. Larger cells weren't tried in compounds. A search with three times the starts and no symmetry changed one of 13 cases drawn at random, none of them an interstitial, by over 0.01 eV. That was Ni in TiN, by 0.06, which can leave its site in several directions. A metal's expansion is an estimate, corrected by the finer mesh's stress and a guessed stiffness, and can differ by 0.05 Å from its relaxed structure's.", "segregation_energy_on_the_site_nearest_the_fault's_middle_eV": {"r2SCAN": -1.661, "PBEsol": -1.496, "RPBE": -1.478}, "agreement": "The methods agree on the sign. They span 0.183, or 12% of their mean size.", "sites": [{"height_ang": -0.75, "segregation_energy_eV": {"r2SCAN": -1.661, "PBEsol": -1.496, "RPBE": -1.478}, "r2SCAN": {"without_the_guest": {"neighbours_ang": "2 W at 2.713, 5 W at 2.743, 1 W at 2.869, 3 W at 3.168", "bader_charge_e": -0.03}, "neighbours_ang": "1 W at 2.647, 2 W at 2.676, 2 W at 2.692, 1 W at 2.754, 1 W at 2.843, 1 W at 2.890, 1 W at 3.083, 2 W at 3.146", "move_off_the_site_ang": 0.09, "bader_charge_e": -0.79, "segregation_on_the_coarser_mesh_eV": -1.692}}, {"height_ang": -2.04, "segregation_energy_eV": {"r2SCAN": -0.442, "PBEsol": -0.366, "RPBE": -0.368}, "r2SCAN": {"without_the_guest": {"neighbours_ang": "1 W at 2.736, 4 W at 2.743, 2 W at 2.747, 1 W at 2.869, 1 W at 3.162, 4 W at 3.169", "bader_charge_e": 0.03}, "neighbours_ang": "1 W at 2.739, 1 W at 2.744, 2 W at 2.755, 2 W at 2.777, 1 W at 2.787, 1 W at 2.821, 4 W at 3.168, 1 W at 3.204", "move_off_the_site_ang": 0.05, "bader_charge_e": -0.74, "segregation_on_the_coarser_mesh_eV": -0.498}}, {"height_ang": -3.34, "segregation_energy_eV": {"r2SCAN": 0.065}, "r2SCAN": {"without_the_guest": {"neighbours_ang": "1 W at 2.732, 2 W at 2.738, 5 W at 2.745, 1 W at 3.158, 2 W at 3.163, 3 W at 3.170", "bader_charge_e": 0.01}, "neighbours_ang": "1 W at 2.726, 1 W at 2.743, 3 W at 2.762, 1 W at 2.770, 2 W at 2.775, 1 W at 3.148, 2 W at 3.157, 1 W at 3.177, 2 W at 3.185", "move_off_the_site_ang": 0.01, "bader_charge_e": -0.71, "segregation_on_the_coarser_mesh_eV": 0.014}}, {"height_ang": -9.8, "segregation_energy_eV": {"r2SCAN": 0.019}, "r2SCAN": {"without_the_guest": {"neighbours_ang": "8 W at 2.744, 6 W at 3.169", "bader_charge_e": 0.0}, "neighbours_ang": "1 W at 2.751, 5 W at 2.763, 2 W at 2.768, 2 W at 3.165, 2 W at 3.170, 1 W at 3.173, 1 W at 3.179", "move_off_the_site_ang": 0.01, "bader_charge_e": -0.72, "segregation_on_the_coarser_mesh_eV": -0.011}}, {"height_ang": -11.09, "role": "the reference", "stands_at_eV": 0.0, "r2SCAN": {"without_the_guest": {"neighbours_ang": "8 W at 2.744, 6 W at 3.169", "bader_charge_e": 0.0}, "neighbours_ang": "2 W at 2.757, 6 W at 2.765, 6 W at 3.170", "move_off_the_site_ang": 0.0, "bader_charge_e": -0.72}}], "relaxation_volume_at_the_reference_from_the_cell's_pressure_r2SCAN_ang3": -1.3, "clean_fault_r2SCAN": {"energy_mJ_per_m2": 2019, "expansion_along_the_normal_ang": 0.19, "volume_for_each_site_ang3": 16.05}, "perfect_crystal_r2SCAN": {"space_group": "Im-3m (229)", "unstrained_cell_to_which_the_indices_refer": {"a_ang": 3.169, "b_ang": 3.169, "c_ang": 3.169, "alpha": 90.0, "beta": 90.0, "gamma": 90.0}, "bulk_modulus_at_fixed_shape_and_sites_GPa": 319}, "structures_r2SCAN": {"about": "The atoms are those nearest the guest, in Å from it, with z along the fault's normal.", "cell_ang": [[0.0, -8.963, 0.0], [8.233, 4.482, 0.0], [0.65, -2.241, 22.181]], "at_a_height_of_-0.75_ang": ["As 0.000 0.000 0.000", "W 0.955 0.000 -2.469", "W -0.874 2.236 -1.183", "W -0.879 -2.235 -1.183", "W -0.254 2.188 1.547", "W -0.252 -2.190 1.547", "W -2.753 0.003 0.083", "W 2.842 -0.001 0.079", "W 0.685 0.000 2.808", "W -1.807 0.001 -2.498", "W 1.862 -2.244 -1.179", "W 1.866 2.244 -1.176", "W -2.083 0.000 2.916", "W 2.532 2.275 1.609", "W 2.536 -2.271 1.609", "W -2.971 -2.239 1.592", "W -2.976 2.241 1.592", "W 0.034 2.242 -3.766", "W 0.033 -2.241 -3.767", "W -3.629 -2.234 -1.196", "W -3.629 2.235 -1.197", "W 3.420 0.001 2.854", "W 3.702 0.000 -2.493", "W 0.062 4.480 0.091", "W -1.142 2.240 4.161", "W -1.141 -2.239 4.161", "W 1.595 2.241 4.167", "W 1.596 -2.241 4.168"], "at_the_reference": ["As 0.000 0.000 0.000", "W 0.920 0.000 -2.599", "W -0.920 0.000 2.599", "W 2.763 -0.001 -0.001", "W -2.763 0.001 0.001", "W 0.923 2.260 1.298", "W -0.923 -2.260 -1.298", "W 0.924 -2.261 1.298", "W -0.924 2.261 -1.298", "W 1.833 2.239 -1.293", "W -1.833 -2.239 1.293", "W 1.833 -2.241 -1.293", "W -1.833 2.241 1.293", "W 1.833 0.000 2.588", "W -1.833 0.000 -2.588", "W 3.653 -2.237 1.296", "W -3.653 2.237 -1.296", "W 3.653 2.237 1.296", "W -3.653 -2.237 -1.296", "W -0.002 -2.243 -3.875", "W 0.002 2.243 3.875", "W -0.001 2.242 -3.875", "W 0.001 -2.242 3.875", "W 0.000 4.482 0.000", "W -3.664 0.000 2.583", "W 3.664 0.000 -2.583"]}, "run_times": ["r²SCAN relaxation of the perfect crystal, in the DFT code (1 atoms): 11 s on 8 vCPUs (AMD EPYC).", "r²SCAN single points of the perfect crystal, in the DFT code (17 atoms): 306 s on 8 vCPUs (AMD EPYC).", "r²SCAN relaxations and single points along a slip, in the DFT code, 2 runs (17 atoms): 165 to 1,400 s each on 16 vCPUs (AMD EPYC).", "a search of a guest's sites and forms on the learned potential PET-MAD (102 atoms): 49 s on 16 vCPUs (AMD EPYC).", "r²SCAN runs of the wide cell without a guest, in the DFT code, 2 runs (102 atoms): 102 to 457 s each on 16 vCPUs (AMD EPYC).", "r²SCAN relaxation and single point of a guest at one site, in the DFT code, 5 runs (102 atoms): 1,936 to 2,641 s each on 16 vCPUs (Intel Xeon 6975P-C, Intel Xeon Platinum 8488C).", "PBEsol search for the perfect crystal's volume, in the DFT code (1 atoms): 5 s on 8 vCPUs (AMD EPYC).", "PBEsol single points on r²SCAN's structures, in the DFT code, 3 runs (102 atoms): 683 to 872 s each on 16 vCPUs (AMD EPYC 9755, Intel Xeon 6975P-C).", "RPBE search for the perfect crystal's volume, in the DFT code (1 atoms): 5 s on 8 vCPUs (AMD EPYC).", "RPBE single points on r²SCAN's structures, in the DFT code, 3 runs (102 atoms): 738 to 2,834 s each on 16 vCPUs (AMD EPYC 9755, Intel Xeon)."]}